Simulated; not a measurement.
{"formula": "Fr3MoH8", "space_group": "I-42m", "property": "effective masses", "method": {"name": "r²SCAN without spin–orbit coupling or phonons, as the bare bands' conductivity masses, averaged over each edge's carriers at 300 K", "program": "The DFT code and BoltzTraP2 26.3.1"}, "notes": ["A carrier's mass is the harmonic mean over directions.", "The distance to the next band is the least at one k-point, among the states within 0.1 eV of the edge.", "Spin–orbit coupling on its heavy atoms can change the masses markedly.", "The moments are held in their order, which a real crystal may have lost at 300 K. Another order, even of nearly the same energy, can halve or double a heavy mass.", "Values are capped at 50 mₑ. A heavier mass is only rough, and the interpolation's noise can make it far too light.", "The remaining notes are on the crystal's structure and ground state.", "Nearly all the compounds of Fr from which the hull is built are copies of like elements' compounds, so a missing competing phase is likelier than usual.", "r²SCAN can choose the wrong magnetic order, or give one to a crystal that really has none."], "caution": "Some of these results are doubtful; see the notes after them.", "values": {"electron_mass_mₑ": 1.3, "electron_masses_by_direction_mₑ": {"in the ab plane": 1.4, "along c": 1.2}, "electron_density_of_states_mass_mₑ": 1.2, "effective_density_of_conduction_states_at_300_K_per_cm3": 3.1e+19, "distance_to_the_next_conduction_band_of_its_spin_eV": 1.07, "hole_mass_mₑ": "over 50", "hole_masses_by_direction_mₑ": {"in the ab plane": "over 50", "along c": "over 50"}, "hole_density_of_states_mass_mₑ": 21, "effective_density_of_valence_states_at_300_K_per_cm3": 2.4e+21, "distance_to_the_next_valence_band_of_its_spin_eV": 1.44}, "structure": {"cell": {"a": 7.065, "c": 8.978}, "sites": [["Fr", "2a", 0, 0, 0], ["Fr", "4d", 0, 0.5, 0.25], ["Mo", "2b", 0, 0, 0.5], ["H", "8i", 0.0971, 0.0971, 0.3375], ["H", "8i", 0.1765, 0.1765, 0.5506]], "relaxed_in": "r²SCAN", "starting_structure": "a guess, made by putting other elements into another crystal's structure, with its cell estimated from like compounds, by learned potentials and a fit to DFT's volumes"}, "ground_state": {"method": "r²SCAN", "program": "dft", "energy_above_hull_meV_per_atom": 0, "magnetic_order": "antiferromagnetic"}, "notes_on_the_results": {"notes": ["Holes: 62 mₑ in the ab plane and 200 along c, with a harmonic mean of 80. Their density-of-states mass, with all bands and valleys, is 20.8 mₑ. At the edge's own wavevector, the next band of its spin lies 1.79 eV lower. Among the states within 0.1 eV of the edge, that vertical distance falls to about 1.44 eV.", "The magnetic cell is twice as large as the crystal's primitive cell. That folds the bands, so the next band can be the same one, brought from another wavevector.", "The remaining notes are on the crystal's structure and ground state.", "Without a U, the gap in r²SCAN of a compound with moments on an open d shell can be several times too narrow."], "on_the_method": {"known_error": "We have no test on magnets or on bands as narrow as its holes', whose masses depend strongly on the functional, and whose real carriers often hop as small polarons."}}, "run_times": {"this_property": ["r²SCAN single point with band energies, 5 runs (24 atoms, 96 k-points, spin-polarised): from 54 s (bands at 20 k-points) to 8.8 min (bands at 320 k-points) on 16 vCPUs (Intel Xeon), summing to 17 min.", "BoltzTraP2, band interpolation and Boltzmann transport (24 atoms, 4 bands, 70 irreducible k-points): 3 s on 4 vCPUs (AMD EPYC).", "Together these used 4.5 vCPU-hours."]}}